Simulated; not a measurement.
{"formula": "Hf6BP2", "space_group": "P-62m", "property": "plasma frequency and Fermi velocity", "method": {"name": "r²SCAN", "program": "The DFT code and BoltzTraP2 26.3.1", "known_error": "In our tests on 28 metals, its plasma frequencies missed the measured ones by 13% in the median and were mostly too high, most of all in the magnets Fe and FeSn, at 1.7 and 2.6 times the measured."}, "notes": ["BoltzTraP2 interpolated the bands from 140 irreducible k-points. The sums over the Fermi surface are at 300 K, without spin–orbit coupling. The plasma frequency is Drude's, unscreened. All electrons are taken to have one mean free path λ, which isn't calculated. Correlations that make electrons heavier are left out."], "structure": {"cell": {"a": 7.067, "c": 3.562}, "sites": [["Hf", "3f", 0.4089, 0, 0], ["Hf", "3g", 0.7575, 0, 0.5], ["B", "1a", 0, 0, 0], ["P", "2d", "1/3", "2/3", 0.5]], "relaxed_in": "r²SCAN", "starting_structure": "a guess, made by putting other elements into a structure that a learned potential had relaxed, and scaling its cell"}, "values": {"plasma_frequency_eV": 2.68, "rms_fermi_velocity_1e5_m_per_s": 4.57, "resistivity_times_mean_free_path_1e-16_ohm_m2": 32.5, "lowest_plasma_frequency_eV": 1.49, "highest_plasma_frequency_eV": 4.14, "resistivity_times_mean_free_path_along_best_axis_1e-16_ohm_m2": 14.1, "resistivity_times_mean_free_path_along_worst_axis_1e-16_ohm_m2": 92.2}, "ground_state": {"method": "r²SCAN", "program": "dft", "energy_above_hull_meV_per_atom": 34, "magnetic_order": "none"}, "notes_on_the_results": {"notes": ["The plasma frequency is 1.49 eV in the ab plane and 4.14 along c, with a root mean square of 2.68. On their own k-mesh, these sums have 0.22 states per eV and atom at the Fermi level.", "The resistivity times λ is 92.2 × 10⁻¹⁶ Ω m² in the ab plane and 14.1 along c, with a harmonic mean of 32.5."]}, "run_times": {"this_property": ["r²SCAN single point with band energies (9 atoms, 396 k-points, bands at 56 k-points): 34 s on 4 vCPUs (Intel Xeon).", "r²SCAN single point with band energies, 2 runs (9 atoms, 396 k-points): 10 s (bands at 140 k-points) and 27 s (bands at 320 k-points) on 16 vCPUs (AMD EPYC).", "BoltzTraP2, band interpolation and Boltzmann transport, 2 runs (9 atoms, 4 bands): 2 s (56 irreducible k-points) and 2 s (140 irreducible k-points) on 4 vCPUs (Intel Xeon).", "Together these used 12 vCPU-minutes."]}}